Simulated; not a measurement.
{"reaction": "HfI4 + SiH3N(CH3)2 → Hf(N(CH3)2)I3 + SiH3I", "what": "Exchange of ligands in the gas: I on Hf changes places with N(CH3)2 on the Si of SiH3N(CH3)2.", "about": "One reaction of two uncharged molecules in the gas. The first is a precursor for atomic layer or chemical vapour deposition, a fragment of one or the product of its earlier exchanges, and the other a co-reactant, etchant, by-product or radical that it may meet. Such reactions run where doses overlap, and are only analogues of those on a surface. The reaction was listed by rule, so the same pair may react faster in another way, and its molecules may never have been made. Each is taken as a monomer, though some, such as BH3 and many of Al's, dimerise. Formulas show which atoms are joined, and no multiple bonds.", "method": {"program": "PySCF 2.15.1, in Gaussian basis sets with density fitting. Elements beyond Kr have scalar-relativistic core potentials, and lighter ones no relativity.", "search": "The learned potential OrbMol-v2 searched each molecule's shapes, conformers and spins. It sought the path from random guesses with the bonds half made, and by drawing the free molecules together, and followed each saddle down on both sides. Isomers of one complex are taken to interconvert freely.", "structures": "The lowest few forms of each molecule and the lowest path's saddles were relaxed in ωB97X-D3(BJ), in def2-TZVP with def2-SVP on C and H. So were that path's intermediates, and the reactants' complex and the deepest one where the potential binds them by over 34 kJ/mol, in one whole spin. That functional also gave the harmonic vibrations (by finite differences), the dipoles, the Mayer bond orders and the Hirshfeld charges, whose free atoms are spherical, spin-restricted Hartree–Fock ones.", "energies": "Single points on those structures in def2-TZVPD, with no counterpoise correction. ωB97M-V is the main method, and each molecule has the spin that is lowest in it. Open shells are unrestricted, and so is a singlet saddle, pair's complex or molecule with a partly filled d shell, where ωB97X-D3(BJ) finds that lower. Those states were tested for stability only in that functional, from which the others start. The d⁰ molecules of Cr, Ru and Os were tested too, unless a doubt says otherwise, but are taken as open shells only where all four functionals prefer that by 8 kJ/mol or more, since exact exchange favours it. Other singlet molecules are restricted and untested. r²SCAN has no exact exchange, and usually puts barriers too low. Spin–orbit coupling is left out, but for the levels of free O, OH and halogen atoms, which are from separate first-order PBE0 runs in our DFT code.", "CCSD(T)": "On restricted Hartree–Fock orbitals with a frozen core, in def2-TZVPP, plus MP2's change on going to def2-QZVPP. It isn't extrapolated to a complete basis. Transition metals' outer s and p shells, and the d shells of Ga to Br and In to I, are correlated in these valence bases with no counterpoise correction, which overbinds their saddles and complexes (by up to 26 kJ/mol, or 39%, in a few tests in MP2).", "thermal_terms": "Ideal gases at 1 bar, of rigid rotors with unscaled harmonic vibrations, each in one conformer. The entropy of modes under about 100 cm⁻¹ is damped by Grimme's formula. All the methods share these terms.", "rates": "Transition-state theory from the free reactants over each saddle, with Eckart's tunnelling. That is in series with their meeting, as hard spheres 5 Å across, and with the products' parting, by detailed balance with such a meeting (or for a single product, with its falling apart at kT/h). They're forward rates, in the limit of high pressure, with any complex in a steady state. An error of 10 kJ/mol changes one eightfold at 300 °C. The shared entropies' error can be tenfold too, and isn't in the spread."}, "known_errors": ["Against measurements on small molecules, ωB97M-V missed three of our five marks. Its reaction enthalpies are off by 7 kJ/mol on average (8%) in 27 cases with no transition metal, which passed, and by 20 (24%) in 14 with one, which missed. Its 16 rates of abstraction are off threefold on average, which passed. Its 12 other rates are off twentyfold, and their changes between like cases by 106%, which missed. The worst are its only two of transition metals: Ti(NMe2)4 with NH3 is ten million times too slow, for no known reason, and Fe(CO)4 with H2, which changes spin, 20,000 times too fast. Its 20 activation energies are off by 7 kJ/mol (42%), which missed. In that order CCSD(T), which lacks that Ti case, is off by 6%, 16%, elevenfold, eightfold and 21%. Four more cases have no calculated rate. Nearly all the rates are of silanes and germanes, and none is of Mo, W, Ru, Rh or Ir, nor of an exchange between centres, a silylation, an addition to an oxo or a transfer of O.", "In 47 random cases with a rate, most of them small, a separate search from other random starts gave one over ten times higher in 1 (2%), by 300,000 times, and over ten times lower in 2.", "DFT refines only the potential's lowest saddle for a stage, unless that fails. "], "molecules": {"HfI4": {"spin": "singlet", "reacting_bonds": ["Hf–I 2.64 Å, order 1.26"], "charges_e": ["Hf +0.39"], "dipole_D": 0.0, "symmetry_number": 12}, "SiH3N(CH3)2": {"spin": "singlet", "reacting_bonds": ["Si–N 1.72 Å, order 1.11"], "charges_e": ["Si +0.34"], "dipole_D": 1.06, "symmetry_number": 1}, "Hf(N(CH3)2)I3": {"spin": "singlet", "reacting_bonds": ["Hf–N 1.97 Å, order 1.24"], "charges_e": ["Hf +0.48"], "dipole_D": 3.38, "symmetry_number": 1}, "SiH3I": {"spin": "singlet", "reacting_bonds": ["Si–I 2.42 Å, order 1.14"], "charges_e": ["Si +0.28"], "dipole_D": 1.18, "symmetry_number": 3}}, "reaction_enthalpy_at_298_K_kJ_mol": {"ωB97M-V": 10.6, "PW6B95-D3(BJ)": 15.7, "PBE0-D3(BJ)": 11.2, "r²SCAN-D4": 11.5, "CCSD(T)": 11.6, "range": "5.1 kJ/mol, 42% of their mean size", "signs": "agree"}, "of_which_zero_point_kJ_mol": -1.8, "reaction_entropy_at_298_K_J_mol_K": 9.1, "ωB97M-V_reaction_free_energy_at_1_bar_kJ_mol": {"100 °C": 7.3, "200 °C": 6.3, "300 °C": 5.3, "400 °C": 4.3}, "paths": [{"whole_spin": "singlet", "tries": 176, "path": "The lowest found. A lower one may exist.", "stages": [{"saddle_between": "the reactants' complex and the products' complex, by descents on the potential, whose saddle is like this one", "imaginary_mode_cm-1": "106i", "enthalpy_over_the_free_reactants_at_298_K_kJ_mol": {"ωB97M-V": 30.3, "PW6B95-D3(BJ)": 25.2, "PBE0-D3(BJ)": 26.6, "r²SCAN-D4": 42.2, "range": "17.0 kJ/mol, 55% of their mean size", "signs": "agree"}, "of_which_zero_point_kJ_mol": 4.6, "entropy_at_298_K_J_mol_K": -186.6, "parting": ["Hf–I 2.93 Å, order 0.54", "Si–N 2.24 Å, order 0.40"], "forming": ["Hf–N 2.12 Å, order 0.78", "Si–I 2.53 Å, order 0.85"], "charge_on_the_first_reactants_atoms_e": 0.03, "structure_Å": "Hf 0.00 0.00 0.00; I 0.60 2.61 -0.29; I 1.85 -0.88 -1.74; I -2.46 1.02 1.21; I 0.78 -1.16 2.26; C -1.31 -2.49 -1.29; H -0.78 -3.02 -0.49; H -2.26 -3.02 -1.47; H -0.70 -2.55 -2.20; N -1.57 -1.10 -0.92; C -2.05 -0.33 -2.07; H -1.34 -0.39 -2.91; H -2.19 0.73 -1.81; H -3.03 -0.72 -2.42; Si -3.21 -1.31 0.58; H -2.34 -2.37 1.14; H -3.98 -1.53 -0.67; H -4.32 -1.25 1.59"}], "lowest_complexes_found": [{"what": "the reactants' complex", "enthalpy_over_the_free_reactants_at_298_K_kJ_mol": {"ωB97M-V": -63.1, "PW6B95-D3(BJ)": -62.2, "PBE0-D3(BJ)": -56.6, "r²SCAN-D4": -40.4, "range": "22.7 kJ/mol, 41% of their mean size", "signs": "agree"}, "entropy_at_298_K_J_mol_K": -182.1, "parting": ["Hf–I 2.70 Å, order 1.09", "Si–N 1.81 Å, order 0.82"], "forming": ["Hf–N 2.44 Å, order 0.36", "Si–I 3.49 Å, order 0.05"], "charge_on_the_first_reactants_atoms_e": -0.13}]}], "rates": {"°C": [100, 200, 300, 400], "log10_rate_constant_cm3_per_molecule_and_s": {"ωB97M-V": [-20.5, -19.4, -18.7, -18.2], "PW6B95-D3(BJ)": [-19.7, -18.8, -18.2, -17.8], "PBE0-D3(BJ)": [-19.9, -19.0, -18.4, -17.9], "r²SCAN-D4": [-22.1, -20.7, -19.8, -19.1], "range": [2.4, 1.9, 1.6, 1.3]}, "ωB97M-V_log10_chance_per_collision": [-10.9, -9.9, -9.2, -8.7], "ωB97M-V_limited_at_300_°C_by": "a saddle", "ωB97M-V_tunnelling_factor_at_the_highest_saddle": [1.0, 1.0, 1.0, 1.0]}, "run_times": ["search over shapes, conformers and spins, with the learned potential OrbMol-v2, 4 runs (5 to 13 atoms): 14 to 36 s each on 4 vCPUs (AMD EPYC).", "ωB97X-D3(BJ) relaxations and vibrations, and single points in four functionals, in PySCF, 2 runs (5 to 13 atoms): 308 to 1,381 s each on 8 vCPUs (AMD EPYC).", "ωB97X-D3(BJ) relaxations and vibrations, and single points in four functionals, in PySCF, 2 runs (5 to 13 atoms): 50 to 245 s each on 4 vCPUs (AMD EPYC).", "search for a reaction's path, with the learned potential OrbMol-v2, 2 runs (18 atoms): 561 to 584 s each on 16 vCPUs (AMD EPYC).", "ωB97X-D3(BJ) saddle search and vibrations, and single points in four functionals, in PySCF (18 atoms): 2,590 s on 16 vCPUs (AMD EPYC).", "ωB97X-D3(BJ) relaxation of a complex, its vibrations, and single points in four functionals, in PySCF (18 atoms): 3,108 s on 16 vCPUs (AMD EPYC).", "CCSD(T) in a triple-zeta basis, and MP2 in that and a quadruple-zeta one, in PySCF (5 atoms): 1,367 s on 16 vCPUs (AMD EPYC).", "CCSD(T) in a triple-zeta basis, and MP2 in that and a quadruple-zeta one, in PySCF (13 atoms): 349 s on 8 vCPUs (AMD EPYC).", "CCSD(T) in a triple-zeta basis, and MP2 in that and a quadruple-zeta one, in PySCF (13 atoms): 6,460 s on 32 vCPUs (AMD EPYC).", "CCSD(T) in a triple-zeta basis, and MP2 in that and a quadruple-zeta one, in PySCF (5 atoms): 39 s on 4 vCPUs (AMD EPYC)."]}